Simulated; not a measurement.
{"material": "Fm-3m PbS(100) on I4/mmm Ba₃In₂O₆(001)", "family": "junctions of semiconductors and insulators", "design": {"substrate": "Ba3In2O6", "film": "PbS", "fit": 1}, "method": "One abrupt interface between two stoichiometric slabs in vacuum, at 0 K, with the film strained to the substrate. Indices are on the axes of each space group's standard setting. Each crystal was relaxed beforehand in r²SCAN+rVV10 in VASP. The learned potential PET-MAD ranked its faces and endings, and with D3 chose the arrangement, and but for magnetic metals and some other magnets set the film's thinning and inner displacements and each slab's far face, which DFT holds as they are. r²SCAN+rVV10 in our DFT code (PAW, 480 eV, dipole correction) relaxed up to 6 Å on each side of the interface, and the same atoms of each slab alone, for up to three pairs of endings. The values are those of the pair with the highest work of separation less the cost of its two cuts, which is the potential's less what the bare slabs gain in DFT. Band edges are those of the unstrained bulk crystals in HSE06, plus any spin–orbit shift, lined up by the atoms' potentials in each slab's middle, and followed to the interface along any field there. The spin–orbit shifts of PbS are HSE06's own, on that build. They're how far the whole zone's edges move, against the mean potential, when the coupling is turned on. The spin–orbit shifts of Ba₃In₂O₆ are from r²SCAN in VASP.", "check_against_measurements": {"summary": "The valence offsets were compared with published measurements on 103 pairs, whatever face was measured, and the conduction offsets on 40, many of them derived from measured gaps. They were 0.91 and 0.93 eV off (root mean square). Half of the valence offsets were within 0.38 eV, but 19 missed by over 1 eV, and the worst by 3.9 eV. Sorted afterwards, those with a face that is said to be made neutral by a partly filled plane, or with a warning of a field, did no better than predicting no change, and those with a gap of over 6 eV were about 1.2 eV off. The work and the dipole are unchecked. About a fifth of the library was added after this comparison: most of its magnets, ordered alloys and semimetals, every crystal of over 24 atoms, and those with Pr, Nd or a noble gas.", "properties": {"valence offset": {"bar": "missed, with a mean error in a change of 0.92 eV, against a bar of 0.35 and 1.76 for predicting no change", "least_change_taken_as_resolved": "0.95 eV"}, "conduction offset": {"bar": "missed, with a mean error in a change of 0.70 eV, against a bar of 0.35 and 1.42 for predicting no change", "least_change_taken_as_resolved": "0.95 eV"}}}, "known_limit": "Our DFT code often warns that a k-mesh, which is shifted off Γ, lacks the crystal's symmetry. For 107 bulk crystals with that warning, the HSE06 gaps were within 0.1 eV of VASP's. Its effect on the slabs is untested.", "warnings": ["Nothing tests how far the two crystals would react in time, or whether this interface could be grown. Other faces, endings or oxygen contents can give very different values."], "caution": "Some of these results are doubtful; see the notes after them.", "substrate": {"formula": "Ba3In2O6", "space_group": "I4/mmm", "lattice_lengths_A": [4.193, 4.193, 21.545], "face": "(001)", "cells_in_the_ending": 1, "outer_planes_before_relaxing": "O, Ba at 0.3 Å, In at 2.1 Å, O₂ at 2.5 Å", "on_the_relaxed_bare_face": "each element's outermost atom lies at a depth of 0.0 Å for O, 0.3 Å for Ba and 2.1 Å for In", "hse06_gap_eV": 2.12, "r2scan_rvv10_gap_without_spin_orbit_coupling_eV": 1.33, "spin_orbit_coupling_included": true, "bare_ionisation_energy_eV": 4.96, "bare_electron_affinity_eV": 2.85}, "film": {"formula": "PbS", "space_group": "Fm-3m", "lattice_lengths_A": [5.944, 5.944, 5.944], "face": "(100)", "cells_in_the_ending": 1, "outer_planes_before_relaxing": "PbS, PbS at 3.0 Å", "on_the_relaxed_bare_face": "each element's outermost atom lies at a depth of 0.0 Å for Pb and 0.0 Å for S", "note": "The lattice lengths are the unstrained crystal's, and the bare levels the strained film's.", "hse06_gap_eV": 0.3, "r2scan_rvv10_gap_without_spin_orbit_coupling_eV": 0.59, "spin_orbit_coupling_included": true, "bare_ionisation_energy_eV": 4.38, "bare_electron_affinity_eV": 4.08}, "fit": "1 cell of PbS(100) on 1 of Ba₃In₂O₆(001), with [01-1] along [010], in 17.6 Å² and 49 atoms; the film is strained by −0.2% and −0.2% in the plane and +0.3% along its normal", "values": {"valence_offset_eV": 2.29, "conduction_offset_eV": 0.47, "work_of_separation_J_per_m2": 1.01, "shortest_distance_across_A": 2.58, "interface_dipole_eV": 1.71, "alignment": "a broken gap (type III), with the lower conduction edge in Ba₃In₂O₆ and the higher valence edge in PbS"}, "standard_errors": {"valence_offset_eV": 0.2, "conduction_offset_eV": 0.2, "interface_dipole_eV": 0.2}, "definitions": {"valence_offset_eV": "The film's valence edge less the substrate's.", "conduction_offset_eV": "The film's conduction edge less the substrate's.", "work_of_separation_J_per_m2": "The energy to part the interface into two relaxed slabs, with the film still strained.", "shortest_distance_across_A": "The shortest distance between an atom of the substrate and one of the film.", "interface_dipole_eV": "How far joining raises the film's levels against the substrate's, from where a common vacuum level puts them.", "standard_errors": "Rough allowances for tied endings, a field in a slab, charge in r²SCAN's bands or a semimetal's gap on the k-mesh. They aren't statistical, and leave out the method's own error."}, "search": ["the learned potential PET-MAD, with D3's dispersion, relaxed 32 placings, and has a work of separation of 1.16 J/m² for this one", "Ba₃In₂O₆ ends, before relaxing and in one cell of its face, in O, Ba at 0.3 Å, In at 2.1 Å, O₂ at 2.5 Å", "PbS ends, before relaxing and in one cell of its face, in PbS, PbS at 3.0 Å"], "other_endings": [], "bonding": "shortest distance across 2.58 Å (Pb–O, the film's atom first); contacts within 1.17 times their covalent radii and 0.7 Å of both atoms' shortest: S–Ba 5.7 per nm² at 3.04 Å", "structure": {"cell_A": [[4.193, 0.0, 0.0], [0.0, 4.193, 0.0], [0.0, 0.0, 67.2]], "symbols": "O Ba In O O Ba O O In Ba O O Ba In O O Ba O O In Ba O O Ba In O O Ba O O In Ba O Pb S Pb S Pb S Pb S Pb S Pb S Pb S Pb S", "substrate_atoms": 33, "positions_from_the_learned_potential_A": [[2.09, 2.1, 6.83], [0.0, 4.19, 7.16], [2.1, 2.1, 8.89], [2.1, 0.0, 9.29], [4.19, 2.1, 9.29], [4.19, 4.19, 11.1], [2.1, 0.0, 12.92], [0.0, 2.1, 12.92], [2.1, 2.1, 13.31], [0.0, 0.0, 15.05], [2.1, 2.1, 15.39], [0.0, 0.0, 17.6], [2.1, 2.1, 17.94], [4.19, 4.19, 19.68], [0.0, 2.1, 20.08], [2.1, 0.0, 20.08], [2.1, 2.1, 21.88], [0.0, 2.1, 23.69], [2.1, 0.0, 23.69], [0.0, 0.0, 24.08], [2.1, 2.1, 25.83], [4.19, 4.19, 26.16], [2.1, 2.1, 28.37], [0.0, 0.0, 28.71], [2.1, 2.1, 30.45], [2.1, 0.0, 30.85], [0.0, 2.1, 30.85], [4.19, 0.0, 32.61], [2.09, 0.01, 34.5], [4.19, 2.1, 34.5], [2.09, 2.1, 34.84], [4.19, 0.01, 36.51], [2.09, 2.1, 36.94], [4.18, 0.02, 60.37], [2.09, 2.12, 60.31], [2.08, 2.12, 57.54], [4.18, 0.02, 57.58], [4.18, 0.02, 54.43], [2.08, 2.12, 54.43], [2.08, 2.12, 51.45], [4.18, 0.02, 51.45], [4.18, 0.02, 48.47], [2.08, 2.12, 48.47], [2.08, 2.12, 45.49], [4.18, 0.02, 45.49], [4.18, 0.02, 42.48], [2.08, 2.12, 42.54], [2.09, 2.11, 39.36], [4.19, 0.02, 39.57]], "relaxed_positions_A": [[2.09, 2.1, 6.83], [0.0, 4.19, 7.16], [2.1, 2.1, 8.89], [2.1, 0.0, 9.29], [4.19, 2.1, 9.29], [4.19, 4.19, 11.1], [2.1, 0.0, 12.92], [0.0, 2.1, 12.92], [2.1, 2.1, 13.31], [0.0, 0.0, 15.05], [2.1, 2.1, 15.39], [0.0, 0.0, 17.6], [2.1, 2.1, 17.94], [4.19, 4.19, 19.68], [0.0, 2.1, 20.08], [2.1, 0.0, 20.08], [2.1, 2.1, 21.88], [0.0, 2.1, 23.69], [2.1, 0.0, 23.69], [0.0, 0.0, 24.08], [2.1, 2.1, 25.83], [4.19, 4.19, 26.16], [2.1, 2.1, 28.37], [0.0, 0.0, 28.71], [2.1, 2.1, 30.45], [2.1, 0.0, 30.85], [0.0, 2.1, 30.85], [4.19, 0.0, 32.65], [2.09, 0.0, 34.45], [4.19, 2.1, 34.45], [2.09, 2.1, 34.85], [4.19, 0.01, 36.57], [2.09, 2.1, 36.92], [4.19, 0.01, 60.38], [2.09, 2.12, 60.32], [2.09, 2.11, 57.55], [4.18, 0.01, 57.59], [4.18, 0.02, 54.44], [2.08, 2.11, 54.44], [2.08, 2.11, 51.46], [4.18, 0.02, 51.46], [4.18, 0.02, 48.48], [2.08, 2.11, 48.48], [2.08, 2.11, 45.5], [4.18, 0.02, 45.5], [4.18, 0.02, 42.54], [2.08, 2.11, 42.49], [2.09, 2.11, 39.5], [4.18, 0.01, 39.61]], "largest_force_eV_per_A": 0.058}, "notes_on_the_results": {"warnings": ["Spin–orbit coupling may close or invert PbS's gap, so its edges may be out by a few tenths of an eV.", "In r²SCAN's narrower gaps the two crystals' bands overlap, so charge that passes between them may make the offsets too small.", "The comparison with measurements had no search of the whole zone, and took every spin–orbit shift from r²SCAN, so it doesn't test how the edges of PbS are found here."]}, "run_times": ["structure search with the learned potential PET-MAD and D3 (49 atoms): 152 s on 16 vCPUs (AMD EPYC).", "r²SCAN+rVV10 potentials and edges of a bulk crystal in our DFT code, 2 runs (2 to 11 atoms): 5 to 12 s each on 16 vCPUs (AMD EPYC).", "HSE06 band edges of a bulk crystal in our DFT code, 2 runs (2 to 11 atoms): 8 s each on 16 vCPUs (AMD EPYC).", "r²SCAN+rVV10 relaxation of a slab in our DFT code, 3 runs (16 to 49 atoms): 11 to 100 s each on 16 vCPUs (AMD EPYC).", "r²SCAN+rVV10 single point of a slab in our DFT code, 3 runs (16 to 49 atoms): 7 to 63 s each on 16 vCPUs (AMD EPYC).", "HSE06 band edges of Ba₃In₂O₆, at listed points and over the zone, in our DFT code (11 atoms): 17 s on 16 vCPUs (Intel Xeon).", "HSE06 band edges of PbS, at listed points and over the zone, in our DFT code (2 atoms): 9 s on 16 vCPUs (AMD EPYC).", "HSE06 band edges of PbS over the zone, without and with spin–orbit coupling, each started from r²SCAN, in our DFT code (2 atoms): 54 s on 16 vCPUs (Intel Xeon)."]}